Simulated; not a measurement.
{"reaction": "TaI5 + Al(CH3)2Cl → TaClI4 + Al(CH3)2I", "what": "Exchange of ligands in the gas: I on Ta changes places with Cl on the Al of Al(CH3)2Cl.", "about": "One reaction of two uncharged molecules in the gas. The first is a precursor for atomic layer or chemical vapour deposition, a fragment of one or the product of its earlier exchanges, and the other a co-reactant, etchant, by-product or radical that it may meet. Such reactions run where doses overlap, and are only analogues of those on a surface. The reaction was listed by rule, so the same pair may react faster in another way, and its molecules may never have been made. Each is taken as a monomer, though some, such as BH3 and many of Al's, dimerise. Formulas show which atoms are joined, and no multiple bonds.", "method": {"program": "PySCF 2.15.1, in Gaussian basis sets with density fitting. Elements beyond Kr have scalar-relativistic core potentials, and lighter ones no relativity.", "search": "The learned potential OrbMol-v2 searched each molecule's shapes, conformers and spins. It sought the path from random guesses with the bonds half made, and by drawing the free molecules together, and followed each saddle down on both sides. Isomers of one complex are taken to interconvert freely.", "structures": "The lowest few forms of each molecule and the lowest path's saddles were relaxed in ωB97X-D3(BJ), in def2-TZVP with def2-SVP on C and H. So were that path's intermediates, and the reactants' complex and the deepest one where the potential binds them by over 34 kJ/mol, in one whole spin. That functional also gave the harmonic vibrations (by finite differences), the dipoles, the Mayer bond orders and the Hirshfeld charges, whose free atoms are spherical, spin-restricted Hartree–Fock ones.", "energies": "Single points on those structures in def2-TZVPD, with no counterpoise correction. ωB97M-V is the main method, and each molecule has the spin that is lowest in it. Open shells are unrestricted, and so is a singlet saddle, pair's complex or molecule with a partly filled d shell, where ωB97X-D3(BJ) finds that lower. Those states were tested for stability only in that functional, from which the others start. The d⁰ molecules of Cr, Ru and Os were tested too, unless a doubt says otherwise, but are taken as open shells only where all four functionals prefer that by 8 kJ/mol or more, since exact exchange favours it. Other singlet molecules are restricted and untested. r²SCAN has no exact exchange, and usually puts barriers too low. Spin–orbit coupling is left out, but for the levels of free O, OH and halogen atoms, which are from separate first-order PBE0 runs in our DFT code.", "CCSD(T)": "On restricted Hartree–Fock orbitals with a frozen core, in def2-TZVPP, plus MP2's change on going to def2-QZVPP. It isn't extrapolated to a complete basis. Transition metals' outer s and p shells, and the d shells of Ga to Br and In to I, are correlated in these valence bases with no counterpoise correction, which overbinds their saddles and complexes (by up to 26 kJ/mol, or 39%, in a few tests in MP2).", "thermal_terms": "Ideal gases at 1 bar, of rigid rotors with unscaled harmonic vibrations, each in one conformer. The entropy of modes under about 100 cm⁻¹ is damped by Grimme's formula. All the methods share these terms.", "rates": "Transition-state theory from the free reactants over each saddle, with Eckart's tunnelling. That is in series with their meeting, as hard spheres 5 Å across, and with the products' parting, by detailed balance with such a meeting (or for a single product, with its falling apart at kT/h). They're forward rates, in the limit of high pressure, with any complex in a steady state. An error of 10 kJ/mol changes one eightfold at 300 °C. The shared entropies' error can be tenfold too, and isn't in the spread."}, "known_errors": ["Against measurements on small molecules, ωB97M-V missed three of our five marks. Its reaction enthalpies are off by 7 kJ/mol on average (8%) in 27 cases with no transition metal, which passed, and by 20 (24%) in 14 with one, which missed. Its 16 rates of abstraction are off threefold on average, which passed. Its 12 other rates are off twentyfold, and their changes between like cases by 106%, which missed. The worst are its only two of transition metals: Ti(NMe2)4 with NH3 is ten million times too slow, for no known reason, and Fe(CO)4 with H2, which changes spin, 20,000 times too fast. Its 20 activation energies are off by 7 kJ/mol (42%), which missed. In that order CCSD(T), which lacks that Ti case, is off by 6%, 16%, elevenfold, eightfold and 21%. Four more cases have no calculated rate. Nearly all the rates are of silanes and germanes, and none is of Mo, W, Ru, Rh or Ir, nor of an exchange between centres, a silylation, an addition to an oxo or a transfer of O.", "In 47 random cases with a rate, most of them small, a separate search from other random starts gave one over ten times higher in 1 (2%), by 300,000 times, and over ten times lower in 2.", "DFT refines only the potential's lowest saddle for a stage, unless that fails. "], "molecules": {"TaI5": {"spin": "singlet", "reacting_bonds": ["Ta–I 2.61 Å, order 1.26"], "charges_e": ["Ta +0.34"], "dipole_D": 0.01, "symmetry_number": 6}, "Al(CH3)2Cl": {"spin": "singlet", "reacting_bonds": ["Al–Cl 2.11 Å, order 1.14"], "charges_e": ["Al +0.58"], "dipole_D": 2.18, "symmetry_number": 2}, "TaClI4": {"spin": "singlet", "reacting_bonds": ["Ta–Cl 2.31 Å, order 1.17"], "charges_e": ["Ta +0.38"], "dipole_D": 0.32, "symmetry_number": 3}, "Al(CH3)2I": {"spin": "singlet", "reacting_bonds": ["Al–I 2.47 Å, order 1.13"], "charges_e": ["Al +0.53"], "dipole_D": 2.25, "symmetry_number": 2}}, "reaction_enthalpy_at_298_K_kJ_mol": {"ωB97M-V": -6.2, "PW6B95-D3(BJ)": 1.7, "PBE0-D3(BJ)": -2.4, "r²SCAN-D4": -6.0, "CCSD(T)": 2.0, "range": "8.2 kJ/mol, of values near zero", "signs": "too near zero to tell"}, "of_which_zero_point_kJ_mol": 0.4, "reaction_entropy_at_298_K_J_mol_K": 9.9, "ωB97M-V_reaction_free_energy_at_1_bar_kJ_mol": {"100 °C": -10.2, "200 °C": -11.6, "300 °C": -13.0, "400 °C": -14.6}, "paths": [{"whole_spin": "singlet", "tries": 64, "path": "The lowest found. A lower one may exist.", "stages": [{"no_barrier": "On the potential the free reactants can fall together into an intermediate with both the old and the new bonds with no barrier. ωB97X-D3(BJ) single points at 23 places on that approach, from +11 to -117 kJ/mol over those molecules in their lowest spins, show none over 4 kJ/mol, though one between two of them wouldn't show, and that functional and basis tend to bind more than ωB97M-V does."}, {"no_barrier": "On the potential the free products can fall together into an intermediate with both the old and the new bonds with no barrier. ωB97X-D3(BJ) single points at 21 places on that approach, from +14 to -127 kJ/mol over those molecules in their lowest spins, show none over 4 kJ/mol, though one between two of them wouldn't show, and that functional and basis tend to bind more than ωB97M-V does."}], "lowest_complexes_found": [{"what": "an intermediate with both the old and the new bonds", "enthalpy_over_the_free_reactants_at_298_K_kJ_mol": {"ωB97M-V": -87.2, "PW6B95-D3(BJ)": -95.5, "PBE0-D3(BJ)": -89.8, "r²SCAN-D4": -74.9, "range": "20.6 kJ/mol, 24% of their mean size", "signs": "agree"}, "entropy_at_298_K_J_mol_K": -186.7, "parting": ["Ta–I 2.86 Å, order 0.72", "Al–Cl 2.29 Å, order 0.61"], "forming": ["Ta–Cl 2.56 Å, order 0.58", "Al–I 2.64 Å, order 0.56"], "charge_on_the_first_reactants_atoms_e": 0.07}]}], "rates": {"no_saddle": "The methods enter only by the reaction's free energy, so their agreement says nothing of the rate's error.", "°C": [100, 200, 300, 400], "log10_rate_constant_cm3_per_molecule_and_s": {"ωB97M-V": [-9.6, -9.6, -9.6, -9.5], "PW6B95-D3(BJ)": [-9.8, -9.8, -9.7, -9.6], "PBE0-D3(BJ)": [-9.7, -9.6, -9.6, -9.6], "r²SCAN-D4": [-9.6, -9.6, -9.6, -9.5], "CCSD(T)": [-9.9, -9.8, -9.7, -9.6], "range": [0.3, 0.2, 0.1, 0.1]}, "ωB97M-V_log10_chance_per_collision": [0.0, 0.0, 0.0, 0.0], "ωB97M-V_limited_at_300_°C_by": "the reactants' meeting, so this is only a ceiling, and the need to line up can make the real rate far lower"}, "run_times": ["search over shapes, conformers and spins, with the learned potential OrbMol-v2, 4 runs (6 to 10 atoms): 20 to 28 s each on 4 vCPUs (AMD EPYC).", "ωB97X-D3(BJ) relaxations and vibrations, and single points in four functionals, in PySCF, 2 runs (6 atoms): 1,069 to 1,245 s each on 8 vCPUs (AMD EPYC).", "ωB97X-D3(BJ) relaxations and vibrations, and single points in four functionals, in PySCF, 2 runs (10 atoms): 141 to 277 s each on 4 vCPUs (AMD EPYC).", "search for a reaction's path, with the learned potential OrbMol-v2 (16 atoms): 306 s on 16 vCPUs (AMD EPYC).", "ωB97X-D3(BJ) single points along a path, in PySCF, 2 runs (16 atoms): 1,425 to 1,438 s each on 16 vCPUs (AMD EPYC).", "ωB97X-D3(BJ) relaxation of a complex, its vibrations, and single points in four functionals, in PySCF, 2 runs (16 atoms): 3,770 to 5,671 s each on 16 vCPUs (AMD EPYC).", "CCSD(T) in a triple-zeta basis, and MP2 in that and a quadruple-zeta one, in PySCF (6 atoms): 3,998 s on 32 vCPUs (AMD EPYC).", "CCSD(T) in a triple-zeta basis, and MP2 in that and a quadruple-zeta one, in PySCF, 2 runs (10 atoms): 167 to 258 s each on 8 vCPUs (AMD EPYC).", "CCSD(T) in a triple-zeta basis, and MP2 in that and a quadruple-zeta one, in PySCF (6 atoms): 3,257 s on 16 vCPUs (AMD EPYC)."]}